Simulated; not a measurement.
{"series": "The (100) films of CoSi (B20) with both faces ending in Co and Si that, as cut, lies 0.87 Å above the next layer, of Co and Si", "what_changes": "the thickness", "about": "These values are gathered from the members' own records, and the series may have further members that aren't given here. A pair of members is compared in the methods that have both. The methods disagree on it if two put it in opposite orders, each by more than any stated margin, and it's otherwise too close to tell if one is within that margin. Signs are counted likewise. A percentage is null where the mean size is within the margin. Agreement between methods doesn't show that they're right.", "quantities": [{"quantity": "the ballistic conductance per area along [010], in 1/(fΩ m²)"}, {"quantity": "the ballistic conductance per area along [001], in 1/(fΩ m²)"}, {"quantity": "the excess energy over the bulk and any surplus element, for the nominal surface, as a mean of both faces, in J/m²", "methods_and_checks": [{"for": ["0.22 nm, of Co2Si2", "0.66 nm, of Co6Si6", "3.94 nm, of Co36Si36"], "about": "Plane-wave DFT in VASP, for perfect, free-standing cuts through the crystal, relaxed in r²SCAN in their shortest repeat, and scaled to each other method's lattice. Sizes are nominal. The ballistic conductance counts the open channels at 300 K, and isn't a resistivity. It hasn't been checked against measurements."}, {"for": ["0.44 nm, of Co4Si4", "0.88 nm, of Co8Si8", "1.10 nm, of Co10Si10", "1.31 nm, of Co12Si12", "1.75 nm, of Co16Si16", "2.41 nm, of Co22Si22", "3.07 nm, of Co28Si28"], "about": "Plane-wave DFT in VASP, for perfect, free-standing cuts through the crystal, relaxed in r²SCAN in their shortest repeat, and scaled to each other method's lattice. PBEsol+SOC has spin–orbit coupling. Sizes are nominal. The ballistic conductance counts the open channels at 300 K, and isn't a resistivity. It hasn't been checked against measurements."}], "members": [{"member": "0.22 nm, of Co2Si2", "note": "The density hadn't fully settled in the relaxation's last step, so the structure and the moments that are listed with it are less sure. It has moments in r²SCAN, unlike the bulk in these runs. r²SCAN tends to overestimate a metal's moments, so they may be too large or spurious. The methods differ by over half on the largest moment, which is part of their spread.", "r²SCAN": 1.95, "PBEsol": 2.23, "RPBE": 1.68}, {"member": "0.44 nm, of Co4Si4", "note": "The density hadn't fully settled in the relaxation's last step, so the structure and the moments that are listed with it are less sure. It has moments in r²SCAN, unlike the bulk in these runs. r²SCAN tends to overestimate a metal's moments, so they may be too large or spurious. The methods differ by over half on the largest moment, which is part of their spread. In RPBE a start from larger moments didn't settle or gave no result.", "r²SCAN": 1.99, "PBEsol": 2.23, "RPBE": 1.7}, {"member": "0.66 nm, of Co6Si6", "note": "It has moments in r²SCAN, unlike the bulk in these runs. r²SCAN tends to overestimate a metal's moments, so they may be too large or spurious. The methods differ by over half on the largest moment, which is part of their spread. In RPBE the conductance changes by over half within 0.1 eV of the chemical potential, so a small error in the levels would move it much.", "r²SCAN": 1.98, "PBEsol": 2.27, "RPBE": 1.72}, {"member": "0.88 nm, of Co8Si8", "note": "It has moments in r²SCAN, unlike the bulk in these runs. r²SCAN tends to overestimate a metal's moments, so they may be too large or spurious. The methods differ by over half on the largest moment, which is part of their spread.", "r²SCAN": 2.01, "PBEsol": 2.31, "RPBE": 1.77}, {"member": "1.10 nm, of Co10Si10", "note": "It has moments in r²SCAN, unlike the bulk in these runs. r²SCAN tends to overestimate a metal's moments, so they may be too large or spurious. The methods differ by over half on the largest moment, which is part of their spread.", "r²SCAN": 2.03, "PBEsol": 2.29, "RPBE": 1.75}, {"member": "1.31 nm, of Co12Si12", "note": "It has moments in r²SCAN, unlike the bulk in these runs. r²SCAN tends to overestimate a metal's moments, so they may be too large or spurious. The methods differ by over half on the largest moment, which is part of their spread.", "r²SCAN": 2.04, "PBEsol": 2.29, "RPBE": 1.76}, {"member": "1.75 nm, of Co16Si16", "note": "It has moments in r²SCAN, unlike the bulk in these runs. r²SCAN tends to overestimate a metal's moments, so they may be too large or spurious. The methods differ by over half on the largest moment, which is part of their spread.", "r²SCAN": 2.04, "PBEsol": 2.3, "RPBE": 1.76}, {"member": "2.41 nm, of Co22Si22", "note": "It has moments in r²SCAN, unlike the bulk in these runs. r²SCAN tends to overestimate a metal's moments, so they may be too large or spurious. The methods differ by over half on the largest moment, which is part of their spread.", "r²SCAN": 2.04, "PBEsol": 2.3, "RPBE": 1.76}, {"member": "3.07 nm, of Co28Si28", "note": "It has moments in r²SCAN, unlike the bulk in these runs. r²SCAN tends to overestimate a metal's moments, so they may be too large or spurious. The methods differ by over half on the largest moment, which is part of their spread.", "r²SCAN": 2.04, "PBEsol": 2.3, "RPBE": 1.76}, {"member": "3.94 nm, of Co36Si36", "PBEsol": 2.27, "RPBE": 1.74}]}]}